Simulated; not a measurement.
{"formula": "Fr2BaP2O6", "space_group": "R-3m", "property": "effective masses", "method": {"name": "r²SCAN without spin–orbit coupling or phonons, as the bare bands' conductivity masses, averaged over each edge's carriers at 300 K", "program": "The DFT code and BoltzTraP2 26.3.1", "known_error": "In our tests against HSE06 with spin–orbit coupling, r²SCAN's mean masses were 8% off for the electrons of 12 semiconductors and 13% off for the holes of nine, which were mostly too light."}, "notes": ["A carrier's mass is the harmonic mean over directions.", "The distance to the next band is the least at one k-point, among the states within 0.1 eV of the edge.", "Coordinates of k are in the reciprocal axes of the conventional cell.", "The remaining notes are on the crystal's structure and ground state.", "Nearly all the compounds of Fr from which the hull is built are copies of like elements' compounds, so a missing competing phase is likelier than usual.", "The gap in r²SCAN is typically 20 to 30% too narrow, by our tests."], "structure": {"cell": {"a": 6.41, "c": 18.139}, "sites": [["Fr", "6c", 0, 0, 0.2307], ["Ba", "3a", 0, 0, 0], ["P", "6c", 0, 0, 0.4393], ["O", "18h", 0.1326, 0.8674, 0.5853]], "relaxed_in": "r²SCAN", "starting_structure": "a guess, made by putting other elements into another crystal's structure, with its cell estimated from like compounds, by learned potentials and a fit to DFT's volumes"}, "values": {"electron_mass_mₑ": 0.49, "electron_masses_by_direction_mₑ": {"in the ab plane": 0.51, "along c": 0.46}, "electron_density_of_states_mass_mₑ": 0.48, "effective_density_of_conduction_states_at_300_K_per_cm3": 8.5e+18, "conduction_bottom_at": "Γ", "distance_to_the_next_conduction_band_eV": 0.94, "hole_mass_mₑ": 2.3, "hole_masses_by_direction_mₑ": {"in the ab plane": 2.7, "along c": 1.8}, "hole_density_of_states_mass_mₑ": 4.9, "effective_density_of_valence_states_at_300_K_per_cm3": 2.7e+20, "valence_top_at": "zone-boundary point k = (0.5, 0, 0.5)", "distance_to_the_next_valence_band_eV": 0.53}, "ground_state": {"method": "r²SCAN", "program": "dft", "energy_above_hull_meV_per_atom": 9, "magnetic_order": "none"}, "run_times": {"this_property": ["r²SCAN single point with band energies, 2 runs (11 atoms, 50 k-points): 16 s (bands at 40 k-points) and 23 s (bands at 73 k-points) on 4 vCPUs (Intel Xeon).", "r²SCAN single point with band energies, 3 runs (11 atoms, 50 k-points): from 14 s to 21 s (both of those: bands at 320 k-points) on 16 vCPUs (Intel Xeon), summing to 53 s.", "BoltzTraP2, band interpolation and Boltzmann transport (11 atoms, 2 bands, 328 irreducible k-points): 4 s on 4 vCPUs (AMD EPYC).", "Together these used 17 vCPU-minutes."]}}